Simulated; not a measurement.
{"property": "local vibrational modes of a defect", "host": "silicon", "formula": "Si", "defect": "an interstitial F paired with an interstitial F", "symbol": "F_i–F_i", "charge": "0", "space_group_of_the_host": "Fd-3m", "series": ["Local modes of an interstitial F paired with another defect, in silicon", "Local modes of F_i–F_i in silicon, by charge", "Local modes of F_i–F_i(0) across hosts"], "method": "Every value is calculated by DFT, and not measured, in the plane-wave PAW program VASP 6.6.1, and is in the meta-GGA r²SCAN unless it's under another method's name. The cell has 216 sites, on the lattice of r²SCAN in our DFT code, with one mean-value k-point, a cutoff of 500 eV and the PAW files F_GW_new and Si. Each run began with a rough one in PBEsol. The form and spin that it starts from were the lowest at this charge in HSE06, in a search of many sites, shapes and spins in our DFT code, on an earlier build, in which this charge is stable for some Fermi levels. That leaves out states whose carrier spreads into the host's bands. Such a search misses a lower form in about 4% of cases. r²SCAN relaxed that start, and moved each light atom (F#2 and F#1) by ±0.02 Å along three axes. The other force constants began as the perfect supercell's in r²SCAN, with guessed springs for new bonds. Those that a local mode needs were then calculated, by further moves along it, until at least 95% of it lay along calculated moves. That analysis is by our own code. To compare methods, r²SCAN, the screened hybrid HSE06 and the GGAs PBEsol and RPBE were each set to relax the defect in a cell of 64 sites with one k-point, and to move it there along the highest of those modes, up to three (only the highest of a degenerate set), allowing for a small change in their shape. All keep that one lattice. Each method's own would change its values. There is no dispersion term, spin–orbit coupling, temperature or zero-point expansion of the lattice.", "lab_check": "For modes of heavier atoms, r²SCAN passed a check against 45 measured lines in semiconductors, with none in an oxide. It found no mode for one. Its harmonic values of the rest were 2.0% off on average and 9% at worst, and its changes between defects in one host were 8% off, with the right sign in 269 of the 270 that were over 3%. HSE06 was about 2% off, and PBEsol and RPBE 3 to 4% too low. Over both H and heavier atoms, 45 isotope shifts were 4.6% off. Most of the measured lines were read in abstracts, reviews and tables, and no mode in a gap of the host's bands was among them.", "known_error": "In four defects in silicon, a 2×2×2 k-mesh changed the local modes in this cell by at most 1.3%. But it changed the two of H beside Pt by 6% and 25%, and H beside Ag didn't converge on it, so a defect with a deep level and a soft bond can be much further off. Harder PAW files at 950 eV changed 115 defects' modes by 0.5% on average and 7% at most. Moving every atom changed three defects' by at most 0.2%. A mode near a band's edge can count as local in one cell and not in another, and one can be missed if it's weakly localised, above all in a gap, or if it lies mostly on a displaced neighbour. Under 1,000 cm⁻¹ HSE06's values, which come from its forces, are now and then rough. ", "definitions": "A local mode here lies outside the perfect crystal's phonon bands (over 1% above their top, or in a gap and 2.5% clear of them), and has at least 30% of its kinetic energy on the light atoms and their neighbours. The defect's other atoms may have modes of their own, which are given apart, and only where they were calculated and lie over 2% above the bands. The point group is that of the atoms within about 3 Å of the defect, to 0.05 Å. Modes that it makes degenerate are given as one, at their mean, since the cell's shape and its k-points can split them, and can lower the point group too. Wavenumbers are harmonic unless they're called anharmonic, and are for each element's commonest isotope. Whether a mode shows in infrared absorption or Raman scattering isn't calculated. A light atom's force constants and own wavenumbers are with every other atom held, along its three principal axes, and aren't lines of a spectrum. Its quartiles are those of the wavenumbers among which its kinetic energy along that axis is shared once all atoms move. Inside the host's bands these are rough, since they rest mostly on the perfect crystal's force constants, and are no sharp lines. A small v is a vacancy.", "notes": ["The partly guessed force constants suggest a further mode above the host's bands, on the defect's other atoms. It wasn't calculated, and may be false."], "structure_in_r²SCAN": {"shape": "One F lies between the sites, with 2 Si at 1.72 to 2.14 Å and 1 F at 2.19 Å. One F lies between the sites, with 2 Si at 1.72 to 2.14 Å and 1 F at 2.19 Å. Those two atoms are 2.19 Å apart. Of the host's other atoms, these have drawn apart: Si–Si from 2.36 to 3.21 Å.", "point_group": "C2h", "atoms_Å": {"F#1": "0.000 0.000 0.000", "F#2": "1.046 1.653 -0.985", "Si#3": "-0.483 1.573 0.514", "Si#4": "1.529 0.080 -1.498"}, "largest_force_left_eV/Å": 0.009}, "electrons_in_r²SCAN": {"net_spin_μB": 0, "least_gap_within_one_spin_at_the_k_point_eV": 1.12, "energies_of_other_net_spins_above_it_unrelaxed_with_64_sites_and_one_k_point_eV": {"2 μB": 1.33}}, "top_of_the_host's_phonon_bands_in_r²SCAN": "519 cm⁻¹, from the force constants of a perfect cell of 216 sites.", "local_modes": [{"r²SCAN_wavenumber_cm⁻¹": 607, "degeneracy": 1, "lies": "17% above the host's phonon bands", "shares_of_its_kinetic_energy": {"Si#4": 0.23, "F#2": 0.22, "Si#3": 0.21, "F#1": 0.2}, "moves_for_a_longest_of_1": {"F#1": "-0.33 0.81 0.35", "F#2": "-0.34 0.87 0.35", "Si#3": "-0.04 -0.81 0.03", "Si#4": "-0.03 -0.85 0.02"}, "changes_of_bonds_with_those_moves": {"F#2–Si#4": 1.76, "F#2–Si#3": -0.38, "F#1–Si#3": -1.65, "F#1–Si#4": 0.38}, "direction_of_F#2's_move": "26° from a ⟨111⟩ direction", "by_method_with_64_sites_and_one_k_point_cm⁻¹": {"r²SCAN": 574, "HSE06": 583, "PBEsol": 541, "RPBE": 546}, "methods'_range_as_%_of_their_mean": 7.4}, {"r²SCAN_wavenumber_cm⁻¹": 600, "degeneracy": 1, "lies": "15% above the host's phonon bands", "motion": "It's shared by F#1 and F#2.", "shares_of_its_kinetic_energy": {"F#1": 0.27, "F#2": 0.24, "Si#3": 0.22, "Si#4": 0.2}, "moves_for_a_longest_of_1": {"F#1": "0.11 -0.99 -0.13", "F#2": "-0.09 0.94 0.11", "Si#3": "-0.20 0.68 0.22", "Si#4": "0.21 -0.64 -0.22"}, "changes_of_bonds_with_those_moves": {"F#2–Si#4": 1.63, "F#2–Si#3": 0.16, "F#1–Si#3": 1.71, "F#1–Si#4": 0.14}, "direction_of_F#1's_move": "10° from a ⟨100⟩ direction", "by_method_with_64_sites_and_one_k_point_cm⁻¹": {"r²SCAN": 569, "HSE06": 576, "PBEsol": 533, "RPBE": 530}, "methods'_range_as_%_of_their_mean": 8.3}], "light_atoms_in_r²SCAN": [{"atom": "F#2", "neighbours_Å": {"Si#4": 1.724, "Si#3": 2.143}, "angle_between_them_°": 112, "principal_axes": [{"axis": "0.17 -0.97 -0.19", "force_constant_eV/Å²": 15.4, "own_wavenumber_cm⁻¹": 470, "quartiles_cm⁻¹": [250, 500, 600]}, {"axis": "-0.69 -0.26 0.68", "force_constant_eV/Å²": 9.83, "own_wavenumber_cm⁻¹": 375, "quartiles_cm⁻¹": [220, 290, 500]}, {"axis": "0.70 -0.02 0.71", "force_constant_eV/Å²": 1.52, "own_wavenumber_cm⁻¹": 147, "quartiles_cm⁻¹": [100, 110, 150]}]}, {"atom": "F#1", "neighbours_Å": {"Si#3": 1.724, "Si#4": 2.142}, "angle_between_them_°": 112, "principal_axes": [{"axis": "0.17 -0.97 -0.19", "force_constant_eV/Å²": 15.4, "own_wavenumber_cm⁻¹": 469, "quartiles_cm⁻¹": [250, 490, 600]}, {"axis": "-0.69 -0.26 0.68", "force_constant_eV/Å²": 9.84, "own_wavenumber_cm⁻¹": 375, "quartiles_cm⁻¹": [220, 300, 500]}, {"axis": "0.70 -0.02 0.71", "force_constant_eV/Å²": 1.52, "own_wavenumber_cm⁻¹": 147, "quartiles_cm⁻¹": [100, 110, 150]}]}], "bonds_by_method_with_64_sites_and_one_k_point_Å": {"F#2–Si#4": {"r²SCAN": 1.754, "HSE06": 1.749, "PBEsol": 1.786, "RPBE": 1.789}, "F#1–Si#3": {"r²SCAN": 1.754, "HSE06": 1.749, "PBEsol": 1.786, "RPBE": 1.789}}, "host_crystal": {"primitive_cell_Å": ["0.0000 2.7221 -2.7221", "-2.7221 -2.7221 0.0000", "0.0000 2.7221 2.7221"], "supercell_matrices": {"216 sites": [[-3, -6, -3], [-3, 0, 3], [-3, 0, -3]], "64 sites": [[-2, -4, -2], [-2, 0, 2], [-2, 0, -2]]}}, "run_times": ["r²SCAN relaxation, force constants and local modes, in VASP, in the main cell (218 atoms): 6,811 s on 32 vCPUs (AMD EPYC).", "r²SCAN relaxation and displacements, in VASP, in the small cell (66 atoms): 598 s on 16 vCPUs (AMD EPYC).", "HSE06 relaxation and displacements, in VASP, in the small cell (66 atoms): 804 s on 16 vCPUs (AMD EPYC).", "PBEsol relaxation and displacements, in VASP, in the small cell (66 atoms): 151 s on 16 vCPUs (AMD EPYC).", "RPBE relaxation and displacements, in VASP, in the small cell (66 atoms): 126 s on 16 vCPUs (AMD EPYC).", "r²SCAN single point at another spin, in VASP, in the small cell (66 atoms): 65 s on 16 vCPUs (AMD EPYC)."]}